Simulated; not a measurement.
{"formula": "Hf4Ir3Cu", "space_group": "Pmm2", "property": "orbital make-up of the electronic states", "method": {"name": "r²SCAN, with Löwdin's projections of the states", "program": "our DFT code", "known_error": "In our tests on 61 crystals, our DFT code and VASP agreed within 0.05 eV on a centre and 1 point on a share nine times in ten, but another choice of orbitals often changes a share by 10 to 60% of itself, and typically moves a centre by 0.1 eV, or by 0.3 for an early metal's d and 0.7 for a metal's p."}, "notes": ["Our DFT code projects the states on free atoms' orbitals, made orthogonal by Löwdin's method, and our own script averages over energy, so counts and shares are approximate.", "A shell's centre is the mean energy of the middle 80% of its filled states, over all its element's atoms, and its marks are the means around their 10% and 90% points. Its count includes its share of the bonds, so a formally empty shell has one too.", "Energies are from the Fermi level, and states are counted down to −12 eV, or −17 for Hf 5d. A shell may have gaps between its marks, so its centre is a mean and needn't be a level. Weight in a distant band can pull a mark far out, and the centre too.", "Densities of states are of both spins, and are converged to about 5%, except beside narrow peaks and in dips. Those at the Fermi level are averaged over about 0.1 eV, so beside a steep edge they take in its tail.", "The rest of the states lies in shells that aren't named, such as most elements' outer s, or in no orbital, as between the atoms. Most metals' empty p shells aren't projected on, so their neighbours' counts and shares take in part of that weight.", "These states are calculated without spin–orbit coupling, which would split Hf 5d and Ir 5d."], "values": {"filled_shells": {"Hf 5d": {"electrons_per_atom": 3.0, "centre_eV": -2.85, "lower_mark_eV": -5.3, "upper_mark_eV": -0.5}, "Ir 5d": {"electrons_per_atom": 7.9, "centre_eV": -3.3, "lower_mark_eV": -5.0, "upper_mark_eV": -1.7}, "Cu 3d": {"electrons_per_atom": 9.6, "centre_eV": -3.6, "lower_mark_eV": -4.5, "upper_mark_eV": -2.6}}, "states_at_the_fermi_level_per_eV_per_atom": 0.54, "mean_states_per_eV_per_atom_in_ranges_from_the_fermi_level": {"−1.5 to 0 eV": 0.53, "−0.3 to 0 eV": 0.52, "0 to 0.3 eV": 0.65, "0 to 1.5 eV": 0.6}, "shares_at_the_fermi_level_percent": {"Hf 5d": 63, "Ir 5d": 14, "Cu 3d": 2, "the rest": 21}, "states_at_the_fermi_level_per_eV_per_atom_of_its_element": {"Hf 5d": 0.68, "Ir 5d": 0.2, "Cu 3d": 0.067}}, "structure": {"cell": {"a": 3.169, "b": 4.388, "c": 10.174}, "sites": [["Hf", "1a", 0, 0, 0], ["Hf", "1b", 0, 0.5, 0.2888], ["Hf", "1c", 0.5, 0, 0.4997], ["Hf", "1d", 0.5, 0.5, 0.7835], ["Ir", "1a", 0, 0, 0.7406], ["Ir", "1b", 0, 0.5, 0.5506], ["Ir", "1c", 0.5, 0, 0.2228], ["Cu", "1d", 0.5, 0.5, 0.0588]], "relaxed_in": "r²SCAN", "starting_structure": "a guess, made by putting other elements into another crystal's structure, and relaxing or resizing it with learned potentials"}, "ground_state": {"method": "r²SCAN", "program": "our DFT code", "energy_above_hull_meV_per_atom": 33, "magnetic_order": "none"}, "notes_on_the_results": {"notes": ["Within 1.5 eV of the Fermi level the density of states, per eV and atom and averaged over about 0.1 eV, is highest (0.80) at +1.35 eV. Within 1.5 eV of the Fermi level it is lowest (0.32) at −1.40 eV."]}, "run_times": {"this_property": ["Our DFT code, r²SCAN single point with density of states (8 atoms, 352 k-points, 2,205-point k-mesh for the density of states): 59 s on 16 vCPUs (AMD EPYC)."]}}